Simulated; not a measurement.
{"formula": "Cs2EuAt4", "space_group": "I4/mmm", "property": "effective masses", "method": {"name": "r²SCAN+rVV10 without spin–orbit coupling or phonons, as the bare bands' conductivity masses, averaged over each edge's carriers at 300 K", "program": "The DFT code and BoltzTraP2 26.3.1"}, "notes": ["A carrier's mass is the harmonic mean over directions.", "The distance to the next band is the least at one k-point, among the states within 0.1 eV of the edge.", "Spin–orbit coupling on its heavy atoms can change the masses markedly.", "The moments are held in their order, which a real crystal may have lost at 300 K. Another order, even of nearly the same energy, can halve or double a heavy mass.", "Values are capped at 50 mₑ. A heavier mass is only rough, and the interpolation's noise can make it far too light.", "The remaining notes are on the crystal's structure and ground state.", "Nearly all the compounds of At from which the hull is built are copies of like elements' compounds, so a missing competing phase is likelier than usual.", "r²SCAN puts Eu's filled 4f levels too high, which narrows the gap of a compound of divalent Eu or closes it, and its volume can be 5% too small. Spin–orbit coupling, left out unless a result names it, is strong in At. In our r²SCAN tests it raised four astatides' formation energies by 0.2 eV per At atom, lowered KAtF₄'s by as much, and narrowed the astatides' gaps by up to 0.9 eV.", "The ground state's band edges weren't searched for again with spin–orbit coupling, so its gap with that may be too wide. The ground state's two gaps alone don't show whether spin–orbit coupling has inverted the bands.", "The gap in r²SCAN+rVV10 is typically 20 to 30% too narrow, by our tests.", "With spin–orbit coupling a gap in r²SCAN+rVV10 is usually too narrow, unless the bands are inverted, so it needn't be nearer the real one than the gap without.", "r²SCAN+rVV10 can choose the wrong magnetic order, or give one to a crystal that really has none."], "caution": "Some of these results are doubtful; see the notes after them.", "values": {"electron_mass_mₑ": 0.29, "electron_masses_by_direction_mₑ": {"in the ab plane": 0.29, "along c": 0.3}, "electron_density_of_states_mass_mₑ": 0.28, "effective_density_of_conduction_states_at_300_K_per_cm3": 3.8e+18, "distance_to_the_next_conduction_band_of_its_spin_eV": 0.13, "hole_mass_mₑ": "over 50", "hole_masses_by_direction_mₑ": {"in the ab plane": "over 50", "along c": "over 50"}, "hole_density_of_states_mass_mₑ": 37, "effective_density_of_valence_states_at_300_K_per_cm3": 5.6e+21, "distance_to_the_next_valence_band_of_its_spin_eV": 0.0}, "structure": {"cell": {"a": 6.396, "c": 19.557}, "sites": [["Cs", "4e", 0, 0, 0.3635], ["Eu", "2a", 0, 0, 0], ["At", "4c", 0, 0.5, 0], ["At", "4e", 0, 0, 0.1681]], "relaxed_in": "r²SCAN+rVV10", "starting_structure": "a guess, made by putting other elements into another crystal's structure, with its cell estimated from like compounds, by learned potentials and a fit to DFT's volumes"}, "ground_state": {"method": "r²SCAN+rVV10", "program": "dft", "energy_above_hull_meV_per_atom": 55, "magnetic_order": "antiferromagnetic"}, "notes_on_the_results": {"notes": ["Holes: 500 mₑ in the ab plane and 1700 along c, with a harmonic mean of 650. Their density-of-states mass, with all bands and valleys, is 36.7 mₑ. At the edge's own wavevector, the next band of its spin lies 0.02 eV lower. Among the states within 0.1 eV of the edge, that vertical distance falls to zero.", "The gap of these bands, 1.13 eV, is well under HSE06's, 2.99, so a light band's mass is probably too light.", "The magnetic cell is twice as large as the crystal's primitive cell. That folds the bands, so the next band can be the same one, brought from another wavevector."], "on_the_method": {"known_error": "We have no test on magnets or on bands as narrow as its holes', whose masses depend strongly on the functional, and whose real carriers often hop as small polarons."}}, "run_times": {"this_property": ["r²SCAN+rVV10 single point with band energies, 7 runs (14 atoms, 64 k-points, spin-polarised): from 1.9 min (bands at 1 k-point) to 10 min (bands at 320 k-points) on 16 vCPUs (Intel Xeon), summing to 34 min.", "BoltzTraP2, band interpolation and Boltzmann transport (14 atoms, 18 bands, 203 irreducible k-points): 12 s on 4 vCPUs (AMD EPYC).", "Together these used 9.2 vCPU-hours."]}}